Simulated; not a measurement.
{"series": "Adsorption of H2S on metals with adsorbed O", "what_changes": "the metal, with its usual cover of O", "about": "These values are gathered from the members' own records, and the series may have further members that aren't given here. A pair of members is compared in the methods that have both. The methods disagree on it if two put it in opposite orders, each by more than any stated margin, and it's otherwise too close to tell if one is within that margin. Signs are counted likewise. A percentage is null where the mean size is within the margin. Agreement between methods doesn't show that they're right.", "quantities": [{"quantity": "adsorption energy, in eV", "methods_and_checks": ["Plane-wave PAW DFT, with one adsorbate in a periodic slab's cell. A learned potential proposed the poses, r²SCAN+rVV10 relaxed the best, and the other functionals took its lowest structure, which they relaxed again on metals and left as it was elsewhere, so another form may be lower in them. Each value is for the lowest structure found in which the adsorbate stays whole, counted from the clean slab and the free adsorbate, and is negative for binding. A member that reacted in every start, or in effect in its lowest structure, is missing. Reactions weren't searched for and no barrier was calculated, so a member with no remark on a lower product may be only metastable too. Members can also differ in their cell, as each one's coverage shows, and unlike surfaces in their slab's thickness and in how fully they're ended."], "members": [{"member": "Mo(110), with half a layer of O in threefold hollows (2×1)", "note": "0.9 per nm²; S bonded to the surface's Mo at 2.63 Å; the search also met a lower product of a reaction, at -1.94 eV in r²SCAN+rVV10; its class is unchecked against measurements", "r²SCAN+rVV10": -0.8, "rev-vdW-DF2": -0.74, "vdW-DF2": -0.49, "RPBE": -0.16}, {"member": "Ru(0001), with a quarter layer of O in hcp hollows (2×2)", "note": "1.0 per nm²; S bonded to the surface's Ru at 2.39 Å; its class is unchecked against measurements", "r²SCAN+rVV10": -1.41, "rev-vdW-DF2": -1.29, "vdW-DF2": -0.88, "RPBE": -0.63}, {"member": "W(110), with half a layer of O in threefold hollows (2×1)", "note": "0.9 per nm²; S bonded to the surface's W at 2.57 Å; the search also met a lower product of a reaction, at -2.11 eV in r²SCAN+rVV10; its class is unchecked against measurements", "r²SCAN+rVV10": -0.76, "rev-vdW-DF2": -0.71, "vdW-DF2": -0.41, "RPBE": -0.13}, {"member": "Ir(111), with a quarter layer of O in fcc hollows (2×2)", "note": "1.0 per nm²; S bonded to the surface's Ir at 2.33 Å; its class is unchecked against measurements", "r²SCAN+rVV10": -1.51, "rev-vdW-DF2": -1.34, "vdW-DF2": -0.86, "RPBE": -0.67}, {"member": "Pt(111), with a quarter layer of O in fcc hollows (2×2)", "note": "0.9 per nm²; S bonded to the surface's Pt at 2.32 Å; its class is unchecked against measurements", "r²SCAN+rVV10": -1.25, "rev-vdW-DF2": -1.1, "vdW-DF2": -0.71, "RPBE": -0.46}], "agreement": {"margin": 0.05, "all methods": {"on_each_member's_sign": {"agree": 5, "disagree": 0}, "on_each_pair's_order": {"agree": 8, "disagree": 0, "too_close_to_tell": 2}}, "rev-vdW-DF2 against r²SCAN+rVV10": {"on_each_member's_sign": {"agree": 5, "disagree": 0}, "on_each_pair's_order": {"agree": 8, "disagree": 0, "too_close_to_tell": 2}, "mean_difference": 0.11, "mean_absolute_difference_as_percent_of_the_mean_size": 9.6, "mean_absolute_difference_in_changes_between_members_as_percent_of_their_mean_size": 15.6}, "vdW-DF2 against r²SCAN+rVV10": {"on_each_member's_sign": {"agree": 5, "disagree": 0}, "on_each_pair's_order": {"agree": 8, "disagree": 0, "too_close_to_tell": 2}, "mean_difference": 0.476, "mean_absolute_difference_as_percent_of_the_mean_size": 41.5, "mean_absolute_difference_in_changes_between_members_as_percent_of_their_mean_size": 41.2}, "RPBE against r²SCAN+rVV10": {"on_each_member's_sign": {"agree": 5, "disagree": 0}, "on_each_pair's_order": {"agree": 8, "disagree": 0, "too_close_to_tell": 2}, "mean_difference": 0.736, "mean_absolute_difference_as_percent_of_the_mean_size": 64.2, "mean_absolute_difference_in_changes_between_members_as_percent_of_their_mean_size": 27.0}}}]}